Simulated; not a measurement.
{"formula": "ZnTa2(P2O7)3", "space_group": "P2_1/c", "property": "band gap", "method": {"name": "HSE06, without phonons or spin–orbit coupling, but for the values that name the coupling", "program": "dft"}, "notes": ["The change that spin–orbit coupling makes to the gap is from HSE06 made self-consistent with it.", "HSE06's band edges weren't searched for again with the coupling, so its gap with that may really be narrower."], "caution": "The crystal's structure or ground state is in some doubt; see the notes after the results.", "values": {"band_gap_eV": 5.2, "gap_type": "direct", "valence_top_at": "Γ", "conduction_bottom_at": "Γ", "least_direct_gap_eV": 5.2, "band_gap_with_spin_orbit_eV": 5.1, "least_direct_gap_with_spin_orbit_eV": 5.1}, "structure": {"cell": {"a": 6.539, "b": 7.908, "c": 16.585, "beta": 112.21}, "sites": [["Zn", "2a", 0, 0, 0], ["Ta", "4e", 0.2946, 0.0231, 0.3332], ["P", "4e", 0.1809, 0.6031, 0.3383], ["P", "4e", 0.206, 0.1168, 0.5194], ["P", "4e", 0.446, 0.6077, 0.6646], ["O", "2c", 0, 0, 0.5], ["O", "4e", -0.0074, 0.0775, 0.2553], ["O", "4e", 0.1392, 0.4996, 0.404], ["O", "4e", 0.1697, 0.2155, 0.05], ["O", "4e", 0.2035, 0.7049, 0.8558], ["O", "4e", 0.2421, 0.1146, 0.4327], ["O", "4e", 0.2729, 0.6354, 0.5779], ["O", "4e", 0.3576, 0.576, 0.737], ["O", "4e", 0.3874, 0.245, 0.3059], ["O", "4e", 0.399, 0.022, 0.5878], ["O", "4e", 0.4092, 0.5573, 0.3297]], "relaxed_in": "r²SCAN", "starting_structure": "a guess, made by putting other elements into another crystal's structure, and relaxing or resizing it with learned potentials"}, "ground_state": {"method": "r²SCAN", "program": "dft", "energy_above_hull_meV_per_atom": 0, "band_gap_eV": 3.87, "band_gap_with_spin_orbit_eV": 3.76, "magnetic_order": "none"}, "notes_on_the_results": {"notes": ["The remaining notes are on the crystal's structure and ground state.", "The ground state's band edges weren't searched for again with spin–orbit coupling, so its gap with that may be too wide."], "on_the_method": {"known_error": "In our tests on 35 oxides of early transition metals to which it gave over 4 eV, HSE06's gap was always wider than the measured one, mostly an edge of absorption, by 1.0 eV on average."}}, "run_times": {"this_property": ["HSE06 single point with band energies (60 atoms, 8 k-points, bands at 5 k-points): 36 s on 32 vCPUs (AMD EPYC).", "HSE06 single point (60 atoms, 9 k-points): 22 s on 32 vCPUs (AMD EPYC).", "HSE06+SOC single point (60 atoms, 9 k-points): 2.1 min on 32 vCPUs (AMD EPYC).", "Together these used 98 vCPU-minutes."]}}